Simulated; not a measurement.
{"formula": "Rb2AgTaTe4", "space_group": "Fddd", "property": "Bader charges", "method": {"name": "r²SCAN+rVV10, with Bader's analysis of the density", "program": "our DFT code", "known_error": "In our tests on over 100 crystals, our DFT code's and VASP's mean charges of an element differed by 0.01 e in the median, and by about 0.3 e at most, in perchlorates, where our DFT code's match a calculation with all the electrons."}, "notes": ["A Bader charge is not an oxidation state: in a salt it's usually smaller, and in an alloy it also counts how the atoms share the space.", "Our own script averages the atoms' charges, and gives any maximum of the density on a bond between two like atoms of a non-metal or metalloid to those atoms.", "The values leave out spin–orbit coupling.", "The remaining notes are on the crystal's structure and ground state.", "r²SCAN+rVV10 puts Cu's and Ag's filled d levels too high, so such a compound's gap is typically 0.6 to 1.1 eV too narrow, and can close."], "values": {"mean_charges_e": {"Rb": 0.81, "Ag": 0.05, "Ta": 1.4, "Te": -0.77}, "mean_basin_volumes_Å3": {"Rb": 30.5, "Ag": 24.1, "Ta": 18.4, "Te": 49.1}}, "structure": {"origin_choice": 2, "cell": {"a": 6.375, "b": 14.558, "c": 25.852}, "sites": [["Rb", "16g", 0.125, 0.125, 0.4425], ["Ag", "8a", 0.125, 0.125, 0.125], ["Ta", "8b", 0.125, 0.125, 0.625], ["Te", "32h", 0.1031, 0.2691, 0.9349]], "relaxed_in": "r²SCAN+rVV10", "starting_structure": "a guess, made by putting other elements into a structure that a learned potential had relaxed, and scaling its cell"}, "ground_state": {"method": "r²SCAN+rVV10", "program": "our DFT code", "energy_above_hull_meV_per_atom": 0, "magnetic_order": "none"}, "run_times": {"this_property": ["Our DFT code, r²SCAN+rVV10 single point with Bader charges (16 atoms, 81 k-points): 27 s on 16 vCPUs (Intel Xeon)."]}}